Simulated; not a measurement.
{"series": "Adsorption of CO on bixbyite Y₂O₃(111)", "what_changes": "how the surface is ended", "about": "These values are gathered from the members' own records, and the series may have further members that aren't given here. A pair of members is compared in the methods that have both. The methods disagree on it if two put it in opposite orders, each by more than any stated margin, and it's otherwise too close to tell if one is within that margin. Signs are counted likewise. A percentage is null where the mean size is within the margin. Agreement between methods doesn't show that they're right.", "quantities": [{"quantity": "adsorption energy, in eV", "methods_and_checks": ["Plane-wave PAW DFT, with one adsorbate in a periodic slab's cell. A learned potential proposed the poses, r²SCAN+rVV10 relaxed the best, and the other functionals took its lowest structure, which they relaxed again on metals and left as it was elsewhere, so another form may be lower in them. Each value is for the lowest structure found in which the adsorbate stays whole, counted from the clean slab and the free adsorbate, and is negative for binding. A member that reacted in every start, or in effect in its lowest structure, is missing. Reactions weren't searched for and no barrier was calculated, so a member with no remark on a lower product may be only metastable too. Members can also differ in their cell, as each one's coverage shows, and unlike surfaces in their slab's thickness and in how fully they're ended."], "members": [{"member": "bare bixbyite Y₂O₃(111)", "note": "0.5 per nm²; C bonded to the surface's Y at 2.68 Å", "r²SCAN+rVV10": -0.5, "rev-vdW-DF2": -0.45, "RPBE-D3": -0.36, "HSE06-D3": -0.46, "ωB97M-V": -0.38}, {"member": "fluorinated bixbyite Y₂O₃(111), with 3.1 bridging F per nm²", "note": "0.5 per nm²; C bonded to the surface's Y at 2.75 Å; its class is unchecked against measurements", "r²SCAN+rVV10": -0.44, "rev-vdW-DF2": -0.4, "RPBE-D3": -0.35, "HSE06-D3": -0.46, "ωB97M-V": -0.39}, {"member": "fluorinated bixbyite Y₂O₃(111), with 9.3 F per nm²", "note": "0.5 per nm²; C bonded to the surface's Y at 2.75 Å; its class is unchecked against measurements", "r²SCAN+rVV10": -0.39, "rev-vdW-DF2": -0.34, "RPBE-D3": -0.24, "HSE06-D3": -0.37, "ωB97M-V": -0.35}, {"member": "hydroxylated bixbyite Y₂O₃(111), with 3.1 bridging OH per nm²", "note": "0.5 per nm²; C bonded to the surface's Y at 2.71 Å; its class is unchecked against measurements", "r²SCAN+rVV10": -0.43, "rev-vdW-DF2": -0.37, "RPBE-D3": -0.3, "HSE06-D3": -0.39, "ωB97M-V": -0.32}], "agreement": {"margin": 0.05, "all methods": {"on_each_member's_sign": {"agree": 4, "disagree": 0}, "on_each_pair's_order": {"agree": 1, "disagree": 0, "too_close_to_tell": 5}}, "rev-vdW-DF2 against r²SCAN+rVV10": {"on_each_member's_sign": {"agree": 4, "disagree": 0}, "on_each_pair's_order": {"agree": 2, "disagree": 0, "too_close_to_tell": 4}, "mean_difference": 0.05, "mean_absolute_difference_as_percent_of_the_mean_size": 11.4, "mean_absolute_difference_in_changes_between_members_as_percent_of_their_mean_size": 17.6}, "RPBE-D3 against r²SCAN+rVV10": {"on_each_member's_sign": {"agree": 4, "disagree": 0}, "on_each_pair's_order": {"agree": 2, "disagree": 0, "too_close_to_tell": 4}, "mean_difference": 0.128, "mean_absolute_difference_as_percent_of_the_mean_size": 29.0, "mean_absolute_difference_in_changes_between_members_as_percent_of_their_mean_size": 55.9}, "HSE06-D3 against r²SCAN+rVV10": {"on_each_member's_sign": {"agree": 4, "disagree": 0}, "on_each_pair's_order": {"agree": 2, "disagree": 0, "too_close_to_tell": 4}, "mean_difference": 0.02, "mean_absolute_difference_as_percent_of_the_mean_size": 6.8, "mean_absolute_difference_in_changes_between_members_as_percent_of_their_mean_size": 58.8}, "ωB97M-V against r²SCAN+rVV10": {"on_each_member's_sign": {"agree": 4, "disagree": 0}, "on_each_pair's_order": {"agree": 1, "disagree": 0, "too_close_to_tell": 5}, "mean_difference": 0.08, "mean_absolute_difference_as_percent_of_the_mean_size": 18.2, "mean_absolute_difference_in_changes_between_members_as_percent_of_their_mean_size": 88.2}}}]}